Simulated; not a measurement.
{"formula": "Ta9O21(AsO4)", "space_group": "I-4", "property": "elastic stiffness", "method": {"name": "r²SCAN, from the stresses under strains of about 1% with the atoms relaxed, at 0 K", "program": "dft", "known_error": "In our tests of r²SCAN on semiconductors and insulators without moments, the bulk modulus was typically 6% from the measured one (167 crystals), and the shear modulus 4%, mostly too high (57)."}, "notes": ["The constants are the independent ones, in Voigt's notation, with x along a and y in the plane of a and b.", "The first three moduli are a polycrystal's, as Hill's means of Reuss's and Voigt's bounds, and they give the sound speeds and the Debye temperature. The hydrostatic bulk modulus is a single crystal's, in the limit of zero pressure. The minimum conductivity is Cahill's estimate of what vibrations alone would carry in the same solid fully disordered, at high temperature, and isn't the crystal's.", "An elastically stable crystal can still have unstable vibrations.", "The values leave out spin–orbit coupling.", "The remaining notes are on the crystal's structure and ground state.", "In a wide-gap oxide of Ti, V, Nb, Ta, Mo or W, the gap in r²SCAN is typically 0 to 15% below the measured edge of absorption, by our tests."], "values": {"bulk_modulus_GPa": 190, "shear_modulus_GPa": 85.8, "young_modulus_GPa": 224, "poisson_ratio": 0.3, "elastically_stable": true, "elastic_constants_GPa": {"C11": 325, "C12": 101, "C13": 125, "C33": 369, "C44": 56.8, "C66": 147, "C16": -69.6}, "density_g_per_cm3": 7.41, "hydrostatic_bulk_modulus_GPa": 189, "bulk_modulus_bounds_GPa": [189, 191], "shear_modulus_bounds_GPa": [75.0, 96.6], "universal_anisotropy_index": 1.4, "bulk_over_shear_modulus": 2.22, "young_moduli_along_x_y_z_GPa": [216, 216, 296], "linear_compressibilities_along_x_y_z_per_TPa": [1.94, 1.94, 1.4], "longitudinal_sound_speed_km_per_s": 6.41, "transverse_sound_speed_km_per_s": 3.4, "mean_sound_speed_km_per_s": 3.8, "debye_temperature_K": 476, "minimum_lattice_thermal_conductivity_W_per_m_K": 1.3}, "structure": {"cell": {"a": 15.696, "c": 3.829}, "sites": [["Ta", "2a", 0, 0, 0], ["Ta", "8g", 0.1043, 0.22, 0.9957], ["Ta", "8g", 0.1174, 0.6752, 0.9991], ["As", "2c", 0, 0.5, 0.25], ["O", "2b", 0, 0, 0.5], ["O", "8g", 0.0106, 0.7205, 0.9954], ["O", "8g", 0.052, 0.1159, 0.9986], ["O", "8g", 0.0536, 0.427, 0.4857], ["O", "8g", 0.1133, 0.2524, 0.4947], ["O", "8g", 0.1468, 0.6579, 0.5061], ["O", "8g", 0.1758, 0.7825, 0.0113]], "relaxed_in": "r²SCAN", "starting_structure": "a guess, made by putting other elements into another crystal's structure, and relaxing or resizing it with learned potentials"}, "ground_state": {"method": "r²SCAN", "program": "dft", "energy_above_hull_meV_per_atom": 0, "magnetic_order": "none"}, "run_times": {"this_property": ["r²SCAN relaxation in a fixed cell for the elastic constants, 5 runs (35 atoms, 40 k-points): from 33 s (4 steps) to 2.6 min (9 steps) on 16 vCPUs (Intel Xeon), summing to 7.3 min."]}}